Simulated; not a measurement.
{"material": "P6/mmm NbB₂(10-11) on Fm-3m Rb₂Te(110)", "family": "metals on semiconductors and insulators", "design": {"substrate": "Rb2Te", "film": "NbB2", "fit": 1}, "method": "One abrupt interface between two stoichiometric slabs in vacuum, at 0 K, with the film strained to the substrate. Indices are on the axes of each space group's standard setting. Each crystal was relaxed beforehand in r²SCAN+rVV10 in VASP. The learned potential PET-MAD ranked its faces and endings, and with D3 chose the arrangement, and but for magnetic metals and some other magnets set the film's thinning and inner displacements and each slab's far face, which DFT holds as they are. r²SCAN+rVV10 in our DFT code (PAW, 480 eV, dipole correction) relaxed up to 6 Å on each side of the interface, and the same atoms of each slab alone, for up to three pairs of endings. The values are those of the pair with the highest work of separation less the cost of its two cuts, which is the potential's less what the bare slabs gain in DFT. Band edges are those of the unstrained bulk crystals in HSE06, plus any spin–orbit shift from r²SCAN in VASP, lined up by the atoms' potentials in each slab's middle, and followed to the interface along any field there.", "check_against_measurements": {"summary": "The barriers were compared with published measurements on 249 pairs, whatever face was measured and with a pair's two barriers related by its measured gap, and were 0.45 eV off for electrons and 0.53 for holes (root mean square), with the largest misses on wide gaps. Their differences between two substrates under one metal beat predicting none, though for electrons only narrowly without the gaps of over 5 eV, but those between two metals on one substrate didn't: they were 0.44 eV off against 0.38, though 70% of those measured at 0.2 eV or more had the right sign. The works were compared with those of 62 pairs, mostly from liquid drops on ceramics or glass and then raised by 28% (the median by which the solid metals' calculated surface energies exceed their liquids' measured surface tensions), and were 0.76 J/m² too high on average, most of all on nitrides, SiC and diamond, and their differences were worse than predicting none (1.04 against 0.54 J/m²). The dipole is unchecked. Where two metals' barriers were calculated to differ by 0.65 eV or more, the measured difference was typically a third of that, so a ranking of metals is the calculation's, and may not hold in real contacts. The 25 electron barriers that were calculated at 0.6 eV or less, with 1.5 eV or more for holes, were 0.5 eV too low on average. About a fifth of the library was added after this comparison: most of its magnets, ordered alloys and semimetals, every crystal of over 24 atoms, and those with Pr, Nd or a noble gas. Eleven electron barriers with those metals, seven of them Cr's, were then 0.77 eV off, or 0.43 without Cr on BN, which was 2.2 eV too low. Three more were stopped unfinished.", "properties": {"electron barrier": {"bar": "missed, with an error in a change of substrate of 0.63 eV, against a bar of 0.40 and 1.31 for predicting no change", "least_change_taken_as_resolved": "0.65 eV"}, "hole barrier": {"bar": "missed, with an error in a change of substrate of 0.80 eV, against a bar of 0.40 and 1.71 for predicting no change", "least_change_taken_as_resolved": "0.8 eV"}}, "failed": {"a barrier's change between two metals on one substrate": "an error of 0.44 eV, against a bar of 0.40 and 0.38 for predicting no change", "work of separation": "an error in a change of 1.04 J/m², against a bar of 0.45 and 0.54 for predicting no change"}}, "known_limit": "Against measurements of liquid metals on crystals with a gap, this method's works of separation did worse than predicting no change. They are those of ideal, clean faces, and can be many times the measured ones, above all on diamond, SiC and nitrides. Our DFT code often warns that a k-mesh, which is shifted off Γ, lacks the crystal's symmetry. For 107 bulk crystals with that warning, the HSE06 gaps were within 0.1 eV of VASP's. Its effect on the slabs is untested.", "warnings": ["Nothing tests how far the two crystals would react in time, or whether this interface could be grown. Other faces, endings or oxygen contents can give very different values."], "substrate": {"formula": "Rb2Te", "space_group": "Fm-3m", "lattice_lengths_A": [8.488, 8.488, 8.488], "face": "(110)", "cells_in_the_ending": 1, "outer_planes_before_relaxing": "Rb₂Te, Rb₂Te at 3.0 Å", "on_the_relaxed_bare_face": "each element's outermost atom lies at a depth of 0.0 Å for Rb and 0.1 Å for Te", "hse06_gap_eV": 2.52, "r2scan_rvv10_gap_without_spin_orbit_coupling_eV": 2.21, "spin_orbit_coupling_included": true, "bare_ionisation_energy_eV": 4.2, "bare_electron_affinity_eV": 1.68}, "film": {"formula": "NbB2", "space_group": "P6/mmm", "lattice_lengths_A": [3.098, 3.098, 3.32], "face": "(10-11)", "cells_in_the_ending": 1, "outer_planes_before_relaxing": "B, Nb at 0.3 Å, B at 0.7 Å, B at 2.1 Å", "on_the_relaxed_bare_face": "each element's outermost atom lies at a depth of 0.0 Å for B and 0.4 Å for Nb", "note": "The lattice lengths are the unstrained crystal's, and the bare levels the strained film's.", "bare_work_function_eV": 4.4}, "fit": "4 cells of NbB₂(10-11) on 1 of Rb₂Te(110), with [1-210] along [1-10], in 50.9 Å² and 90 atoms; the film is strained by −0.6% and −3.1% in the plane and +1.0% along its normal", "values": {"electron_barrier_eV": 0.63, "hole_barrier_eV": 1.89, "work_of_separation_J_per_m2": 0.74, "shortest_distance_across_A": 2.91, "interface_dipole_eV": 2.09}, "standard_errors": {}, "definitions": {"electron_barrier_eV": "The substrate's conduction edge less the Fermi level.", "hole_barrier_eV": "The Fermi level less the substrate's valence edge.", "work_of_separation_J_per_m2": "The energy to part the interface into two relaxed slabs, with the film still strained.", "shortest_distance_across_A": "The shortest distance between an atom of the substrate and one of the film.", "interface_dipole_eV": "How far joining raises the film's levels against the substrate's, from where a common vacuum level puts them."}, "search": ["the learned potential PET-MAD, with D3's dispersion, relaxed 32 placings, and has a work of separation of 0.87 J/m² for this one", "Rb₂Te ends, before relaxing and in one cell of its face, in Rb₂Te, Rb₂Te at 3.0 Å", "NbB₂ ends, before relaxing and in one cell of its face, in B, Nb at 0.3 Å, B at 0.7 Å, B at 2.1 Å"], "other_endings": [], "bonding": "shortest distance across 2.91 Å (B–Rb, the film's atom first); contacts within 1.17 times their covalent radii and 0.7 Å of both atoms' shortest: B–Rb 9.8 per nm² at 2.91–3.53 Å, Nb–Te 3.9 per nm² at 3.12–3.16 Å", "structure": {"cell_A": [[6.002, 0.0, 0.0], [0.0, 8.488, 0.0], [0.0, 0.0, 43.2]], "symbols": "Rb Rb Te Rb Rb Te Rb Rb Te Rb Rb Te Rb Rb Te Rb Rb Te B Nb B B Nb B B Nb B B Nb B B Nb B B Nb B B Nb B B Nb B B Nb B B Nb B B Nb B B Nb B B Nb B B Nb B B Nb B B Nb B B Nb B B Nb B B Nb B B Nb B B Nb B B Nb B B Nb B B Nb B", "substrate_atoms": 18, "positions_from_the_learned_potential_A": [[6.0, 6.22, 7.27], [6.0, 2.26, 7.27], [2.99, 4.24, 7.4], [3.0, 2.11, 10.29], [3.0, 6.38, 10.29], [5.99, 8.49, 10.17], [0.0, 6.37, 13.24], [0.0, 2.12, 13.24], [3.0, 4.24, 13.24], [3.0, 2.12, 16.25], [3.0, 6.37, 16.25], [0.0, 0.0, 16.25], [6.0, 6.35, 19.21], [5.98, 2.12, 19.22], [2.98, 4.24, 19.18], [2.9, 2.1, 22.1], [3.05, 6.38, 22.05], [5.92, 0.01, 22.49], [2.85, 6.43, 35.93], [1.35, 4.66, 35.53], [1.35, 7.06, 35.5], [1.35, 8.14, 33.87], [2.85, 6.32, 33.52], [2.85, 0.22, 33.18], [1.35, 5.59, 31.77], [1.35, 7.99, 31.42], [2.85, 6.13, 31.07], [2.85, 7.25, 29.66], [1.35, 5.39, 29.32], [1.35, 7.79, 28.96], [2.85, 4.67, 27.57], [2.85, 7.07, 27.22], [1.34, 5.24, 26.88], [1.35, 6.31, 25.24], [2.85, 4.49, 25.25], [2.85, 6.95, 24.84], [4.35, 2.19, 35.93], [2.85, 0.41, 35.53], [2.85, 2.82, 35.5], [2.85, 3.9, 33.87], [4.35, 2.08, 33.52], [4.35, 4.47, 33.18], [2.85, 1.35, 31.77], [2.85, 3.75, 31.42], [4.35, 1.88, 31.07], [4.35, 3.0, 29.66], [2.85, 1.15, 29.31], [2.85, 3.54, 28.97], [4.35, 0.42, 27.54], [4.35, 2.81, 27.23], [2.85, 0.99, 26.84], [2.85, 2.09, 25.22], [4.37, 0.25, 25.16], [4.36, 2.72, 24.81], [5.85, 6.43, 35.93], [4.35, 4.66, 35.53], [4.35, 7.06, 35.5], [4.35, 8.14, 33.87], [5.85, 6.32, 33.52], [5.85, 0.22, 33.18], [4.35, 5.59, 31.77], [4.35, 7.99, 31.42], [5.85, 6.13, 31.07], [5.85, 7.25, 29.66], [4.35, 5.39, 29.32], [4.35, 7.79, 28.96], [5.85, 4.67, 27.57], [5.85, 7.07, 27.22], [4.35, 5.24, 26.88], [4.34, 6.32, 25.23], [5.85, 4.5, 25.22], [5.85, 6.88, 24.8], [1.35, 2.19, 35.93], [5.85, 0.41, 35.53], [5.85, 2.82, 35.5], [5.85, 3.9, 33.87], [1.35, 2.08, 33.52], [1.35, 4.47, 33.18], [5.85, 1.35, 31.77], [5.85, 3.75, 31.42], [1.35, 1.88, 31.07], [1.35, 3.0, 29.66], [5.85, 1.14, 29.31], [5.85, 3.54, 28.97], [1.35, 0.42, 27.54], [1.35, 2.81, 27.23], [5.85, 0.98, 26.85], [5.85, 2.11, 25.32], [1.33, 0.25, 25.16], [1.34, 2.72, 24.81]], "relaxed_positions_A": [[6.0, 6.22, 7.27], [6.0, 2.26, 7.27], [2.99, 4.24, 7.4], [3.0, 2.11, 10.29], [3.0, 6.38, 10.29], [5.99, 8.49, 10.17], [0.0, 6.37, 13.24], [0.0, 2.12, 13.24], [3.0, 4.24, 13.24], [3.0, 2.12, 16.25], [3.0, 6.37, 16.25], [0.0, 0.0, 16.25], [5.97, 6.37, 19.27], [5.96, 2.19, 19.25], [2.96, 4.27, 19.12], [2.9, 2.18, 22.08], [2.94, 6.44, 21.99], [5.9, 0.1, 22.39], [2.86, 6.38, 35.95], [1.36, 4.6, 35.55], [1.36, 7.0, 35.53], [1.36, 8.09, 33.9], [2.86, 6.27, 33.54], [2.86, 0.17, 33.2], [1.36, 5.54, 31.8], [1.36, 7.93, 31.44], [2.86, 6.07, 31.09], [2.86, 7.19, 29.69], [1.36, 5.35, 29.34], [1.36, 7.75, 28.98], [2.86, 4.65, 27.57], [2.86, 7.06, 27.22], [1.36, 5.23, 26.9], [1.36, 6.32, 25.22], [2.86, 4.5, 25.26], [2.86, 6.95, 24.86], [4.36, 2.13, 35.95], [2.86, 0.36, 35.55], [2.86, 2.76, 35.53], [2.86, 3.84, 33.9], [4.36, 2.02, 33.54], [4.36, 4.41, 33.2], [2.86, 1.29, 31.8], [2.86, 3.69, 31.44], [4.36, 1.83, 31.09], [4.36, 2.95, 29.69], [2.86, 1.11, 29.35], [2.86, 3.5, 28.99], [4.36, 0.4, 27.56], [4.36, 2.8, 27.27], [2.86, 0.97, 26.85], [2.86, 2.09, 25.25], [4.39, 0.25, 25.17], [4.37, 2.71, 24.85], [5.86, 6.38, 35.95], [4.36, 4.6, 35.55], [4.36, 7.0, 35.53], [4.36, 8.09, 33.9], [5.86, 6.27, 33.54], [5.86, 0.17, 33.2], [4.36, 5.54, 31.8], [4.36, 7.93, 31.44], [5.86, 6.07, 31.09], [5.86, 7.19, 29.69], [4.36, 5.35, 29.34], [4.36, 7.75, 28.98], [5.86, 4.65, 27.57], [5.86, 7.05, 27.26], [4.36, 5.23, 26.9], [4.36, 6.32, 25.22], [5.86, 4.51, 25.24], [5.86, 6.9, 24.85], [1.36, 2.13, 35.95], [5.86, 0.36, 35.55], [5.86, 2.76, 35.53], [5.86, 3.84, 33.9], [1.36, 2.02, 33.54], [1.36, 4.41, 33.2], [5.86, 1.29, 31.8], [5.86, 3.69, 31.44], [1.36, 1.83, 31.09], [1.36, 2.95, 29.69], [5.86, 1.1, 29.34], [5.86, 3.5, 28.98], [1.36, 0.4, 27.56], [1.36, 2.8, 27.27], [5.86, 0.97, 26.87], [5.86, 2.11, 25.33], [1.33, 0.25, 25.16], [1.35, 2.71, 24.85]], "largest_force_eV_per_A": 0.048}, "run_times": ["structure search with the learned potential PET-MAD and D3 (90 atoms): 159 s on 16 vCPUs (AMD EPYC).", "r²SCAN+rVV10 potentials and edges of a bulk crystal in our DFT code (3 atoms): 4 s on 16 vCPUs (AMD EPYC).", "HSE06 band edges of a bulk crystal in our DFT code (3 atoms): 5 s on 16 vCPUs (AMD EPYC).", "r²SCAN+rVV10 relaxation of a slab in our DFT code, 3 runs (18 to 90 atoms): 13 to 192 s each on 16 vCPUs (AMD EPYC).", "r²SCAN+rVV10 single point of a slab in our DFT code, 3 runs (18 to 90 atoms): 14 to 120 s each on 16 vCPUs (AMD EPYC)."]}